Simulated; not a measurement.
{"solid": "WCl5", "about": "A crystal that was tested as a rival to conductors in their atomic layer deposition. It may be unstable, or no solid at these temperatures. It was relaxed from a database's structure, with no shaking. No other forms were searched, so this needn't be the lowest or the usual one.", "method": "Plane-wave PAW DFT, with no Hubbard U or spin–orbit coupling. rev-vdW-DF2 made the structures, and the other functionals are single points on those. Each energy had a search for lower electronic states, and is extrapolated to no smearing. optB88-vdW is close kin to rev-vdW-DF2, so their agreement shows little, and RPBE has no dispersion, which leaves layered and molecular crystals strained or unbound. Every functional's thermal terms come from rev-vdW-DF2's harmonic phonons (by phonopy), at a fixed volume, with no electronic, magnetic or configurational entropy. Melting, sublimation and other changes of phase are ignored.", "lab_check": "This sort of solid hasn't been checked against measurements here.", "formation_in_eV_an_atom": {"from": "solid W and Cl₂ as an ideal gas at 1 bar", "static_energy": {"rev-vdW-DF2": -1.008, "r²SCAN+rVV10": -1.103, "optB88-vdW": -1.092, "RPBE": -0.762}, "agreement_on_that": "The methods agree on the sign, and range over 0.34 eV an atom, or 34% of their mean.", "enthalpy_at_298_K": {"rev-vdW-DF2": -0.991, "r²SCAN+rVV10": -1.086, "optB88-vdW": -1.075, "RPBE": -0.746}, "free_energy_at_200_°C": {"rev-vdW-DF2": -0.686, "r²SCAN+rVV10": -0.782, "optB88-vdW": -0.771, "RPBE": -0.441}, "free_energy_at_300_°C": {"rev-vdW-DF2": -0.624, "r²SCAN+rVV10": -0.72, "optB88-vdW": -0.709, "RPBE": -0.379}, "free_energy_at_400_°C": {"rev-vdW-DF2": -0.564, "r²SCAN+rVV10": -0.659, "optB88-vdW": -0.648, "RPBE": -0.318}}, "in_rev-vdW-DF2": {"space_group": "C2/m (12)", "volume_in_Å³_an_atom": 25.38, "shortest_distances_in_Å": {"Cl–Cl": 3.105, "Cl–W": 2.255, "W–W": 3.103}, "structure": {"cell": {"a_Å": 12.273, "b_Å": 12.273, "c_Å": 6.108, "alpha": 94.833, "beta": 94.833, "gamma": 89.878}, "fractional_positions": "W 0.2240 0.4474 0.4341; W 0.5526 0.7760 0.5659; W 0.7760 0.5526 0.5659; W 0.4474 0.2240 0.4341; W 0.9105 0.0895 0.0000; W 0.0895 0.9105 0.0000; Cl 0.3150 0.5139 0.1622; Cl 0.4861 0.6850 0.8378; Cl 0.6850 0.4861 0.8378; Cl 0.5139 0.3150 0.1622; Cl 0.2159 0.6116 0.6279; Cl 0.3884 0.7841 0.3721; Cl 0.0894 0.0894 0.8526; Cl 0.9106 0.9106 0.1474; Cl 0.2621 0.8912 0.8710; Cl 0.1088 0.7379 0.1290; Cl 0.7379 0.1088 0.1290; Cl 0.8912 0.2621 0.8710; Cl 0.1664 0.9873 0.3305; Cl 0.0127 0.8336 0.6695; Cl 0.8336 0.0127 0.6695; Cl 0.9873 0.1664 0.3305; Cl 0.2609 0.2609 0.2515; Cl 0.7391 0.7391 0.7485; Cl 0.4499 0.0597 0.2384; Cl 0.9403 0.5501 0.7616; Cl 0.5501 0.9403 0.7616; Cl 0.0597 0.4499 0.2384; Cl 0.3560 0.1586 0.7065; Cl 0.8414 0.6440 0.2935; Cl 0.6440 0.8414 0.2935; Cl 0.1586 0.3560 0.7065; Cl 0.4107 0.4107 0.6168; Cl 0.5893 0.5893 0.3832; Cl 0.6116 0.2159 0.6279; Cl 0.7841 0.3884 0.3721"}, "phonons": {"atoms_in_the_supercell": 72, "highest_in_cm⁻¹_with_no_LO–TO_splitting": 391, "zero_point_energy_in_eV_an_atom": 0.033, "entropy_at_298_K_in_J/K_a_mole_of_formula_units": 216.4}}, "Kohn–Sham_gap_in_eV_on_the_k-mesh,_which_can_miss_the_band_edges_or_a_crossing": {"rev-vdW-DF2": 0.0, "r²SCAN+rVV10": 0.06, "optB88-vdW": 0.0, "RPBE": 0.0}, "moments_in_μB": {"rev-vdW-DF2": {"largest_on_an_atom": 0.69, "net_a_formula_unit": 0.66}, "r²SCAN+rVV10": {"largest_on_an_atom": 0.74, "net_a_formula_unit": 0.67}, "optB88-vdW": {"largest_on_an_atom": 0.69, "net_a_formula_unit": 0.66}, "RPBE": {"largest_on_an_atom": 0.72, "net_a_formula_unit": 0.67}}, "doubts": ["Only collinear magnetic orders that fit this cell were searched. Without a U these functionals describe such a salt's open d shells poorly."], "run_times": ["rev-vdW-DF2 relaxation of a crystal, 2 runs (36 atoms): 25 to 57 s each on 16 vCPUs (AMD EPYC).", "rev-vdW-DF2 single point, with a search for lower electronic states, 2 runs (36 atoms): 139 to 141 s each on 16 vCPUs (AMD EPYC).", "r²SCAN+rVV10 single point, with a search for lower electronic states (36 atoms): 158 s on 16 vCPUs (AMD EPYC).", "optB88-vdW single point, with a search for lower electronic states (36 atoms): 114 s on 16 vCPUs (AMD EPYC).", "RPBE single point, with a search for lower electronic states (36 atoms): 151 s on 16 vCPUs (AMD EPYC).", "rev-vdW-DF2 forces for phonopy's finite displacements, in the DFT code (72 atoms): 539 s on 16 vCPUs (AMD EPYC)."]}